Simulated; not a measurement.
{"reaction": "HfF4 + BCl3 → HfClF3 + BCl2F", "what": "Exchange of ligands in the gas: F on Hf changes places with Cl on the B of BCl3.", "about": "One reaction of two uncharged molecules in the gas. The first is a precursor for atomic layer or chemical vapour deposition, a fragment of one or the product of its earlier exchanges, and the other a co-reactant, etchant, by-product or radical that it may meet. Such reactions run where doses overlap, and are only analogues of those on a surface. The reaction was listed by rule, so the same pair may react faster in another way, and its molecules may never have been made. Each is taken as a monomer, though some, such as BH3 and many of Al's, dimerise. Formulas show which atoms are joined, and no multiple bonds.", "method": {"program": "PySCF 2.15.1, in Gaussian basis sets with density fitting. Elements beyond Kr have scalar-relativistic core potentials, and lighter ones no relativity.", "search": "The learned potential OrbMol-v2 searched each molecule's shapes, conformers and spins. It sought the path from random guesses with the bonds half made, and by drawing the free molecules together, and followed each saddle down on both sides. Isomers of one complex are taken to interconvert freely.", "structures": "The lowest few forms of each molecule and the lowest path's saddles were relaxed in ωB97X-D3(BJ), in def2-TZVP with def2-SVP on C and H. So were that path's intermediates, and the reactants' complex and the deepest one where the potential binds them by over 34 kJ/mol, in one whole spin. That functional also gave the harmonic vibrations (by finite differences), the dipoles, the Mayer bond orders and the Hirshfeld charges, whose free atoms are spherical, spin-restricted Hartree–Fock ones.", "energies": "Single points on those structures in def2-TZVPD, with no counterpoise correction. ωB97M-V is the main method, and each molecule has the spin that is lowest in it. Open shells are unrestricted, and so is a singlet saddle, pair's complex or molecule with a partly filled d shell, where ωB97X-D3(BJ) finds that lower. Those states were tested for stability only in that functional, from which the others start. The d⁰ molecules of Cr, Ru and Os were tested too, unless a doubt says otherwise, but are taken as open shells only where all four functionals prefer that by 8 kJ/mol or more, since exact exchange favours it. Other singlet molecules are restricted and untested. r²SCAN has no exact exchange, and usually puts barriers too low. Spin–orbit coupling is left out, but for the levels of free O, OH and halogen atoms, which are from separate first-order PBE0 runs in our DFT code.", "CCSD(T)": "On restricted Hartree–Fock orbitals with a frozen core, in def2-TZVPP, plus MP2's change on going to def2-QZVPP. It isn't extrapolated to a complete basis. Transition metals' outer s and p shells, and the d shells of Ga to Br and In to I, are correlated in these valence bases with no counterpoise correction, which overbinds their saddles and complexes (by up to 26 kJ/mol, or 39%, in a few tests in MP2).", "thermal_terms": "Ideal gases at 1 bar, of rigid rotors with unscaled harmonic vibrations, each in one conformer. The entropy of modes under about 100 cm⁻¹ is damped by Grimme's formula. All the methods share these terms.", "rates": "Transition-state theory from the free reactants over each saddle, with Eckart's tunnelling. That is in series with their meeting, as hard spheres 5 Å across, and with the products' parting, by detailed balance with such a meeting (or for a single product, with its falling apart at kT/h). They're forward rates, in the limit of high pressure, with any complex in a steady state. An error of 10 kJ/mol changes one eightfold at 300 °C. The shared entropies' error can be tenfold too, and isn't in the spread."}, "known_errors": ["Against measurements on small molecules, ωB97M-V missed three of our five marks. Its reaction enthalpies are off by 7 kJ/mol on average (8%) in 27 cases with no transition metal, which passed, and by 20 (24%) in 14 with one, which missed. Its 16 rates of abstraction are off threefold on average, which passed. Its 12 other rates are off twentyfold, and their changes between like cases by 106%, which missed. The worst are its only two of transition metals: Ti(NMe2)4 with NH3 is ten million times too slow, for no known reason, and Fe(CO)4 with H2, which changes spin, 20,000 times too fast. Its 20 activation energies are off by 7 kJ/mol (42%), which missed. In that order CCSD(T), which lacks that Ti case, is off by 6%, 16%, elevenfold, eightfold and 21%. Four more cases have no calculated rate. Nearly all the rates are of silanes and germanes, and none is of Mo, W, Ru, Rh or Ir, nor of an exchange between centres, a silylation, an addition to an oxo or a transfer of O.", "In 47 random cases with a rate, most of them small, a separate search from other random starts gave one over ten times higher in 1 (2%), by 300,000 times, and over ten times lower in 2.", "DFT refines only the potential's lowest saddle for a stage, unless that fails. "], "molecules": {"HfF4": {"spin": "singlet", "reacting_bonds": ["Hf–F 1.90 Å, order 0.98"], "charges_e": ["Hf +1.07"], "dipole_D": 0.01, "symmetry_number": 12}, "BCl3": {"spin": "singlet", "reacting_bonds": ["B–Cl 1.74 Å, order 1.33"], "charges_e": ["B +0.16"], "dipole_D": 0.0, "symmetry_number": 6}, "HfClF3": {"spin": "singlet", "reacting_bonds": ["Hf–Cl 2.34 Å, order 1.08"], "charges_e": ["Hf +0.96"], "dipole_D": 0.05, "symmetry_number": 3}, "BCl2F": {"spin": "singlet", "reacting_bonds": ["B–F 1.32 Å, order 1.27"], "charges_e": ["B +0.25"], "dipole_D": 0.28, "symmetry_number": 2}}, "reaction_enthalpy_at_298_K_kJ_mol": {"ωB97M-V": -39.6, "PW6B95-D3(BJ)": -40.5, "PBE0-D3(BJ)": -37.8, "r²SCAN-D4": -39.1, "CCSD(T)": -38.7, "range": "2.7 kJ/mol, 7% of their mean size", "signs": "agree"}, "of_which_zero_point_kJ_mol": 2.0, "reaction_entropy_at_298_K_J_mol_K": 20.4, "ωB97M-V_reaction_free_energy_at_1_bar_kJ_mol": {"100 °C": -47.0, "200 °C": -48.9, "300 °C": -50.6, "400 °C": -52.3}, "paths": [{"whole_spin": "singlet", "tries": 192, "path": "The lowest found. A lower one may exist.", "stages": [{"saddle_between": "the reactants' complex and an intermediate with both the old and the new bonds, by descents in DFT", "imaginary_mode_cm-1": "153i", "enthalpy_over_the_free_reactants_at_298_K_kJ_mol": {"ωB97M-V": -15.3, "PW6B95-D3(BJ)": -10.0, "PBE0-D3(BJ)": -8.0, "r²SCAN-D4": -13.4, "CCSD(T)": -13.0, "range": "7.3 kJ/mol, 61% of their mean size", "signs": "agree"}, "of_which_zero_point_kJ_mol": 1.2, "entropy_at_298_K_J_mol_K": -143.5, "parting": ["Hf–F 1.97 Å, order 0.75", "B–Cl 1.82 Å, order 1.05"], "forming": ["Hf–Cl 2.79 Å, order 0.28", "B–F 2.10 Å, order 0.21"], "charge_on_the_first_reactants_atoms_e": -0.1, "structure_Å": "Hf 0.00 0.00 0.00; F 0.05 0.48 1.84; F -0.55 1.35 -1.33; F -0.62 -1.77 -0.29; F 1.84 -0.11 -0.44; Cl -2.98 0.55 -2.71; B -2.65 1.49 -1.29; Cl -2.82 3.21 -1.25; Cl -2.71 0.61 0.30"}, {"saddle_between": "an intermediate with both the old and the new bonds and the products' complex, by descents in DFT", "imaginary_mode_cm-1": "54i", "enthalpy_over_the_free_reactants_at_298_K_kJ_mol": {"ωB97M-V": -45.0, "PW6B95-D3(BJ)": -40.6, "PBE0-D3(BJ)": -39.6, "r²SCAN-D4": -43.9, "CCSD(T)": -43.0, "range": "5.4 kJ/mol, 13% of their mean size", "signs": "agree"}, "of_which_zero_point_kJ_mol": 3.0, "entropy_at_298_K_J_mol_K": -158.6, "parting": ["Hf–F 2.26 Å, order 0.28", "B–Cl 2.16 Å, order 0.56"], "forming": ["Hf–Cl 2.48 Å, order 0.73", "B–F 1.43 Å, order 0.84"], "charge_on_the_first_reactants_atoms_e": 0.06, "structure_Å": "Hf 0.00 0.00 0.00; F 1.21 1.26 0.73; F -0.25 0.65 -1.76; F -1.83 -1.29 -0.34; F 1.00 -1.61 0.04; Cl -2.97 -2.45 1.78; B -2.83 -1.09 0.67; Cl -4.27 -0.30 0.05; Cl -1.72 0.43 1.72"}], "lowest_complexes_found": [{"what": "an intermediate with both the old and the new bonds", "enthalpy_over_the_free_reactants_at_298_K_kJ_mol": {"ωB97M-V": -54.2, "PW6B95-D3(BJ)": -51.7, "PBE0-D3(BJ)": -45.9, "r²SCAN-D4": -49.8, "range": "8.3 kJ/mol, 16% of their mean size", "signs": "agree"}, "entropy_at_298_K_J_mol_K": -157.3, "parting": ["Hf–F 2.31 Å, order 0.25", "B–Cl 1.90 Å, order 0.92"], "forming": ["Hf–Cl 2.68 Å, order 0.43", "B–F 1.44 Å, order 0.89"], "other_bonds_between_the_two": ["Hf–Cl 2.68 Å, order 0.43"], "charge_on_the_first_reactants_atoms_e": -0.05}]}], "rates": {"°C": [100, 200, 300, 400], "log10_rate_constant_cm3_per_molecule_and_s": {"ωB97M-V": [-11.9, -12.2, -12.4, -12.6], "PW6B95-D3(BJ)": [-12.6, -12.8, -12.9, -13.0], "PBE0-D3(BJ)": [-12.9, -13.0, -13.1, -13.1], "r²SCAN-D4": [-12.2, -12.5, -12.6, -12.7], "CCSD(T)": [-12.2, -12.5, -12.7, -12.8], "range": [1.0, 0.8, 0.7, 0.5]}, "ωB97M-V_log10_chance_per_collision": [-2.3, -2.7, -2.9, -3.1], "ωB97M-V_limited_at_300_°C_by": "a saddle", "ωB97M-V_tunnelling_factor_at_the_highest_saddle": [1.0, 1.0, 1.0, 1.0]}, "doubts": ["Some of these results are doubtful; see the notes after them."], "notes_on_the_results": {"doubts": ["Its highest saddle lies below the free reactants in electronic energy, where transition-state theory overstates the rate. No barrier was sought on the way into the complex before it."]}, "run_times": ["search over shapes, conformers and spins, with the learned potential OrbMol-v2, 4 runs (4 to 5 atoms): 11 to 16 s each on 4 vCPUs (AMD EPYC, Intel Xeon).", "ωB97X-D3(BJ) relaxations and vibrations, and single points in four functionals, in PySCF, 2 runs (5 atoms): 80 to 116 s each on 8 vCPUs (AMD EPYC).", "ωB97X-D3(BJ) relaxations and vibrations, and single points in four functionals, in PySCF, 2 runs (4 atoms): 60 to 66 s each on 4 vCPUs (AMD EPYC).", "search for a reaction's path, with the learned potential OrbMol-v2, 2 runs (9 atoms): 126 to 334 s each on 16 vCPUs (AMD EPYC).", "ωB97X-D3(BJ) saddle search and vibrations, and single points in four functionals, in PySCF, 2 runs (9 atoms): 941 to 1,449 s each on 16 vCPUs (AMD EPYC).", "ωB97X-D3(BJ) relaxation of a complex, its vibrations, and single points in four functionals, in PySCF (9 atoms): 422 s on 16 vCPUs (AMD EPYC).", "CCSD(T) in a triple-zeta basis, and MP2 in that and a quadruple-zeta one, in PySCF, 2 runs (9 atoms): 2,121 to 2,869 s each on 16 vCPUs (AMD EPYC, Intel Xeon).", "CCSD(T) in a triple-zeta basis, and MP2 in that and a quadruple-zeta one, in PySCF, 2 runs (5 atoms): 209 to 261 s each on 8 vCPUs (AMD EPYC).", "CCSD(T) in a triple-zeta basis, and MP2 in that and a quadruple-zeta one, in PySCF, 2 runs (4 atoms): 59 to 63 s each on 4 vCPUs (AMD EPYC)."]}